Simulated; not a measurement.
{"title": "Diffusion of Ti through NbB₂, as an interstitial", "series": ["Guests in NbB₂, between the sites", "Ti in conducting borides, oxides and phosphides, between the sites"], "method": "Plane-wave PAW DFT in our DFT code, in a neutral periodic cell of the ideal crystal, of fixed size, at 0 K, with no zero-point energy or spin–orbit coupling. The learned potential PET-OMat-S 1.0 proposed starting structures, and gives none of the values. r²SCAN relaxed them with quicker settings: a 2×2×2 k-mesh, a smearing of 0.2 eV, coarser grids, larger cores for a host's late metals, and plane waves that fade out around 390 eV. r²SCAN's energies are single points at those structures, on a 6×6×5 mesh (interpolated from a coarser one) with that cutoff at 390 eV and a search for lower electronic and magnetic states, and are extrapolated from a smearing of 0.1 eV to none. PBEsol, RPBE and optB86b-vdW gave single points on the coarse mesh, with spin only where r²SCAN has moments and with those structures stretched to each one's own lattice, and take r²SCAN's correction for the mesh.", "search": "The potential found 30 forms and tried 89 paths between them. r²SCAN then made 30 relaxations, screened the saddles that could matter by single points, and made 18 climbing-image elastic bands, from bent starts. No saddle's vibrations were calculated. The search lets the guest push out a host atom that stays near, but adds no other defect to the ideal crystal. This is diffusion through the perfect lattice, while in a real film grain boundaries are often much faster.", "definitions": "The migration barrier is the highest saddle of the lowest path found on which the guest can travel without end, over the defect's lowest form. The highest saddle over the guest's own element is the solution energy plus the barrier. The guest comes from hexagonal close-packed Ti. A relaxation volume is by how much the defect would swell the crystal at a fixed shape (which the bulk modulus also assumes), and directions are on the conventional cell's three axes.", "known_errors": "Interstitials' barriers in compounds haven't been checked against measurements. In tests, a final mesh 1.6 times as dense moved 9 barriers by 0.01 eV on average (0.4% of their size, and 0.03 eV at most), and 21 vacancies' formation energies by 0.03 eV on average (1.4% of their size, and 0.13 eV at most). Cells of twice the size moved 14 barriers by 0.09 eV on average (3.0% of their size, and 0.39 eV at most), and 12 vacancies' formation energies by 0.07 eV on average (2.3% of their size, and 0.29 eV at most). VASP in our DFT code's place moved 7 barriers by 0.01 eV on average (0.3% of their size, and 0.02 eV at most), and 4 vacancies' formation energies by 0.01 eV on average (0.3% of their size, and 0.02 eV at most). The search can miss a lower path or form. Of 53 routes that a test searched again, twice as hard and with other potentials, 4 ended with a saddle or a resting form over 0.1 eV lower, and 2 with one that much higher, by up to 23% of the barrier. ", "host": {"name": "NbB₂", "structure": "AlB₂ type", "space_group": "P6/mmm (191)", "r²SCAN lattice constants, Å": [3.102, 3.102, 3.324], "r²SCAN bulk modulus, GPa": 297, "supercell": "192 sites, at least 12.41 Å from their images", "formation energy, eV per atom": {"r²SCAN": -0.75, "PBEsol": -0.79, "RPBE": -0.71, "optB86b-vdW": -0.74}, "r²SCAN mean Bader charges, e": {"Nb": 1.42, "B": -0.71}}, "values": {"migration barrier, eV": {"r²SCAN": 1.15, "PBEsol": 0.99, "RPBE": 1.2, "optB86b-vdW": 1.03}, "solution energy, eV": {"r²SCAN": 9.31, "PBEsol": 9.42, "RPBE": 9.08, "optB86b-vdW": 9.07}, "highest saddle over the guest's own element, eV": {"r²SCAN": 10.46, "PBEsol": 10.41, "RPBE": 10.28, "optB86b-vdW": 10.09}, "directions": "That barrier is for travel within the (0 0 1) plane or any equivalent.", "migration barrier in all three dimensions, eV": {"r²SCAN": 1.47, "PBEsol": 1.41, "RPBE": 1.44, "optB86b-vdW": 1.45}, "with the guest never resting on a host atom's site": {"lowest such form over the lowest of all, eV": {"r²SCAN": 0.57, "PBEsol": 0.42, "RPBE": 0.61, "optB86b-vdW": 0.47}, "migration barrier from that form, eV": {"r²SCAN": 0.62, "PBEsol": 0.63, "RPBE": 0.65, "optB86b-vdW": 0.58}}, "agreement": "r²SCAN, PBEsol, RPBE and optB86b-vdW put the migration barrier from 0.99 to 1.20 eV, a spread of 18% of r²SCAN's value."}, "rates": {"about": "Each is log₁₀ of a rate in s⁻¹, as ν exp(−E/kT) with that functional's energy. ν is 7.9 THz, the frequency in a sine-shaped well of the limiting hop's r²SCAN height, length and mass. That leaves out the entropy and the number of equivalent hops, which can add two or more decades, and an error of 0.1 eV is 0.75 decades at 400 °C.", "one interstitial's passages over the highest saddle": {"100 °C": {"r²SCAN": -2.7, "PBEsol": -0.5, "RPBE": -3.4, "optB86b-vdW": -1.0}, "400 °C": {"r²SCAN": 4.3, "PBEsol": 5.5, "RPBE": 3.9, "optB86b-vdW": 5.2}, "800 °C": {"r²SCAN": 7.5, "PBEsol": 8.2, "RPBE": 7.2, "optB86b-vdW": 8.1}}}, "the lowest form, in r²SCAN": {"form": "The guest is on a site of B, 0.14 Å from its centre. Empty or shared site: B (1.6 Å from the guest). An atom of B (2.0 Å from the guest) lies off the sites, 1.58 Å from an atom of B. An atom of B (2.0 Å from the guest) lies off the sites, 1.58 Å from an atom of B.", "guest's nearest atoms' distances, Å": {"B": [2.0, 2.0, 2.07, 2.08]}, "guest's Bader charge, e": 0.96, "guest's Bader volume, Å³": 8.5, "guest's moment, μB": 0.0, "relaxation volume, Å³": 24.2, "atoms around the guest (x y z from it, Å)": "B 0.01 -1.84 -0.79; B 0.01 -1.84 0.79; B -1.71 1.17 0.00; B 1.72 1.17 0.00; Nb -1.64 -0.75 1.89; Nb -1.64 -0.75 -1.89; Nb 1.65 -0.75 1.89; Nb 1.65 -0.75 -1.89; Nb 0.01 1.99 1.71; Nb 0.01 1.99 -1.71; B -1.43 -2.50 0.00; B 1.45 -2.50 0.00; B -3.10 0.15 0.00; B 3.12 0.15 0.00; B -1.58 2.89 0.00; B 1.59 2.89 0.00; B 0.01 0.15 3.36; B 0.01 0.15 -3.36; B -3.04 -1.63 0.00; B 3.06 -1.63 0.00"}, "the highest saddle, in r²SCAN": {"on a hop in which": "the guest moves 0.96 Å", "guest's nearest atoms' distances, Å": {"B": [1.98, 2.09, 2.22, 2.32, 2.39], "Nb": [2.04, 2.26]}, "guest's Bader charge, e": 0.81, "guest's Bader volume, Å³": 8.3, "guest's moment, μB": 0.0, "relaxation volume, Å³": 22.2, "atoms around the guest (x y z from it, Å)": "B 0.50 -0.63 1.82; Nb 0.63 1.89 -0.43; B -1.21 0.34 1.67; B 0.41 -0.65 -2.09; Nb -1.32 -1.75 -0.54; B -1.13 0.29 -2.00; B 1.92 0.32 1.38; Nb 2.06 -1.59 -0.39; B 0.40 -2.32 1.36; B -1.08 2.09 1.36; B 1.93 0.34 -1.95; Nb -2.64 1.22 -0.33; B -2.66 -0.58 1.38; B -1.12 2.17 -2.04; B 0.41 -2.44 -2.05; B 1.99 2.16 1.41; Nb 0.42 1.25 3.13; B 0.43 3.07 1.46; B -2.72 -0.60 -2.04"}, "path": {"about": "Energies here are r²SCAN's with the quicker settings, over form A, which is the lowest with the final ones. These hops can be repeated without end, and each round advances the guest by 1.55 Å along [1 0 0] on average.", "forms": {"A": {"energy, eV": 0.0, "form": "The guest is on a site of B, 0.14 Å from its centre. Empty or shared site: B (1.6 Å from the guest). An atom of B (2.0 Å from the guest) lies off the sites, 1.58 Å from an atom of B. An atom of B (2.0 Å from the guest) lies off the sites, 1.58 Å from an atom of B."}, "B": {"energy, eV": 0.51, "form": "The guest lies off the sites, 1.32 Å from the nearest."}, "C": {"energy, eV": 0.86, "form": "The guest lies off the sites, 1.08 Å from the nearest. Empty or shared site: Nb (1.1 Å from the guest). An atom of Nb lies off the sites, 1.98 Å from the guest."}}, "hops": [{"from": "B", "to": "C", "in which": "the guest moves 0.96 Å", "top, eV": 1.08}, {"from": "C", "to": "B", "in which": "the guest moves 0.96 Å", "top, eV": 1.08}]}, "notes_on_the_results": {"doubts": ["In r²SCAN this ideal crystal would gain by forming vacancies at any chemical potentials, so a real one probably differs from it, and nothing is given for an equilibrium."]}, "run_times": ["r²SCAN relaxation of the perfect supercell, in our DFT code (192 atoms): 84 s on 16 vCPUs (AMD EPYC).", "r²SCAN single points at the full cutoff, on the fine mesh with a search for lower electronic states, and on the coarse mesh, in our DFT code (192 atoms): 821 s on 16 vCPUs (AMD EPYC).", "single points in PBEsol, RPBE, optB86b-vdW, in our DFT code (192 atoms): 158 s on 8 vCPUs (AMD EPYC).", "relaxations of a reference crystal or molecule in each functional, in our DFT code, 8 runs (1 to 36 atoms): 5 to 49 s each on 8 vCPUs (AMD EPYC).", "a search for forms and paths with the learned potential PET-OMat-S 1.0, which only proposes structures (193 atoms): 2,042 s on 8 vCPUs (AMD EPYC).", "a stretch of the search for the lowest path, which is many r²SCAN relaxations and elastic bands, in our DFT code (193 atoms): 830 s on one H100.", "r²SCAN single points at the full cutoff, on the fine mesh with a search for lower electronic states, and on the coarse mesh, in our DFT code, 6 runs (193 atoms): 34 to 45 s each on one H100.", "single points in PBEsol, RPBE, optB86b-vdW, in our DFT code (193 atoms): 50 s on one H100.", "single points in HSE06, in our DFT code (193 atoms): 64 s on one H100."]}